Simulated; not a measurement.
{"material": "Pmmn RuB₂(100) on Fm-3m Mg₂Ge(111)", "family": "metals on semiconductors and insulators", "design": {"substrate": "Mg2Ge", "film": "RuB2", "fit": 1}, "method": "One abrupt interface between two stoichiometric slabs in vacuum, at 0 K, with the film strained to the substrate. Indices are on the axes of each space group's standard setting. Each crystal was relaxed beforehand in r²SCAN+rVV10 in VASP. The learned potential PET-MAD ranked its faces and endings, and with D3 chose the arrangement, and but for magnetic metals and some other magnets set the film's thinning and inner displacements and each slab's far face, which DFT holds as they are. r²SCAN+rVV10 in our DFT code (PAW, 480 eV, dipole correction) relaxed up to 6 Å on each side of the interface, and the same atoms of each slab alone, for up to three pairs of endings. The values are those of the pair with the highest work of separation less the cost of its two cuts, which is the potential's less what the bare slabs gain in DFT. Band edges are those of the unstrained bulk crystals in HSE06, plus any spin–orbit shift from r²SCAN in VASP, lined up by the atoms' potentials in each slab's middle, and followed to the interface along any field there.", "check_against_measurements": {"summary": "The barriers were compared with published measurements on 249 pairs, whatever face was measured and with a pair's two barriers related by its measured gap, and were 0.45 eV off for electrons and 0.53 for holes (root mean square), with the largest misses on wide gaps. Their differences between two substrates under one metal beat predicting none, though for electrons only narrowly without the gaps of over 5 eV, but those between two metals on one substrate didn't: they were 0.44 eV off against 0.38, though 70% of those measured at 0.2 eV or more had the right sign. The works were compared with those of 62 pairs, mostly from liquid drops on ceramics or glass and then raised by 28% (the median by which the solid metals' calculated surface energies exceed their liquids' measured surface tensions), and were 0.76 J/m² too high on average, most of all on nitrides, SiC and diamond, and their differences were worse than predicting none (1.04 against 0.54 J/m²). The dipole is unchecked. Where two metals' barriers were calculated to differ by 0.65 eV or more, the measured difference was typically a third of that, so a ranking of metals is the calculation's, and may not hold in real contacts. The 25 electron barriers that were calculated at 0.6 eV or less, with 1.5 eV or more for holes, were 0.5 eV too low on average. About a fifth of the library was added after this comparison: most of its magnets, ordered alloys and semimetals, every crystal of over 24 atoms, and those with Pr, Nd or a noble gas. Eleven electron barriers with those metals, seven of them Cr's, were then 0.77 eV off, or 0.43 without Cr on BN, which was 2.2 eV too low. Three more were stopped unfinished.", "properties": {"electron barrier": {"bar": "missed, with an error in a change of substrate of 0.63 eV, against a bar of 0.40 and 1.31 for predicting no change", "least_change_taken_as_resolved": "0.65 eV"}, "hole barrier": {"bar": "missed, with an error in a change of substrate of 0.80 eV, against a bar of 0.40 and 1.71 for predicting no change", "least_change_taken_as_resolved": "0.8 eV"}}, "failed": {"a barrier's change between two metals on one substrate": "an error of 0.44 eV, against a bar of 0.40 and 0.38 for predicting no change", "work of separation": "an error in a change of 1.04 J/m², against a bar of 0.45 and 0.54 for predicting no change"}}, "known_limit": "Against measurements of liquid metals on crystals with a gap, this method's works of separation did worse than predicting no change. They are those of ideal, clean faces, and can be many times the measured ones, above all on diamond, SiC and nitrides. Our DFT code often warns that a k-mesh, which is shifted off Γ, lacks the crystal's symmetry. For 107 bulk crystals with that warning, the HSE06 gaps were within 0.1 eV of VASP's. Its effect on the slabs is untested.", "warnings": ["Nothing tests how far the two crystals would react in time, or whether this interface could be grown. Other faces, endings or oxygen contents can give very different values."], "caution": "Some of these results are doubtful; see the notes after them.", "substrate": {"formula": "Mg2Ge", "space_group": "Fm-3m", "lattice_lengths_A": [6.343, 6.343, 6.343], "face": "(111)", "cells_in_the_ending": 1, "outer_planes_before_relaxing": "Mg, Ge at 0.9 Å, Mg at 1.8 Å", "on_the_relaxed_bare_face": "each element's outermost atom lies at a depth of 0.0 Å for Mg and 0.7 Å for Ge", "hse06_gap_eV": 0.42, "r2scan_rvv10_gap_without_spin_orbit_coupling_eV": 0.39, "spin_orbit_coupling_included": true, "bare_ionisation_energy_eV": 3.28, "bare_electron_affinity_eV": 2.86}, "film": {"formula": "RuB2", "space_group": "Pmmn", "lattice_lengths_A": [2.861, 4.645, 4.038], "face": "(100)", "cells_in_the_ending": 1, "outer_planes_before_relaxing": "RuB₂, RuB₂ at 1.4 Å, RuB₂ at 2.9 Å", "on_the_relaxed_bare_face": "each element's outermost atom lies at a depth of 0.0 Å for B and 0.2 Å for Ru", "note": "The lattice lengths are the unstrained crystal's, and the bare levels the strained film's.", "bare_work_function_eV": 5.26}, "fit": "2 cells of RuB₂(100) on 2 of Mg₂Ge(111), with [010] along [10-1], in 34.8 Å² and 90 atoms; the film is strained by −3.5% and −3.8% in the plane and +3.3% along its normal", "values": {"electron_barrier_eV": -0.29, "hole_barrier_eV": 0.71, "work_of_separation_J_per_m2": 1.8, "shortest_distance_across_A": 2.35, "interface_dipole_eV": 2.69}, "standard_errors": {"electron_barrier_eV": 0.29, "hole_barrier_eV": 0.29, "interface_dipole_eV": 0.29}, "definitions": {"electron_barrier_eV": "The substrate's conduction edge less the Fermi level.", "hole_barrier_eV": "The Fermi level less the substrate's valence edge.", "work_of_separation_J_per_m2": "The energy to part the interface into two relaxed slabs, with the film still strained.", "shortest_distance_across_A": "The shortest distance between an atom of the substrate and one of the film.", "interface_dipole_eV": "How far joining raises the film's levels against the substrate's, from where a common vacuum level puts them.", "standard_errors": "Rough allowances for tied endings, a field in a slab, charge in r²SCAN's bands or a semimetal's gap on the k-mesh. They aren't statistical, and leave out the method's own error."}, "search": ["the learned potential PET-MAD, with D3's dispersion, relaxed 32 placings, and has a work of separation of 1.92 J/m² for this one", "Mg₂Ge ends, before relaxing and in one cell of its face, in Mg, Ge at 0.9 Å, Mg at 1.8 Å", "RuB₂ ends, before relaxing and in one cell of its face, in RuB₂, RuB₂ at 1.4 Å, RuB₂ at 2.9 Å"], "other_endings": [], "bonding": "shortest distance across 2.35 Å (B–Mg, the film's atom first); contacts within 1.17 times their covalent radii and 0.7 Å of both atoms' shortest: B–Mg 5.7 per nm² at 2.35–2.52 Å, Ru–Mg 11.5 per nm² at 2.51–2.92 Å, Ru–Ge 5.7 per nm² at 2.76–2.82 Å", "structure": {"cell_A": [[4.485, 0.0, 0.0], [0.0, 7.768, 0.0], [0.0, 0.0, 50.4]], "symbols": "Mg Ge Mg Mg Ge Mg Mg Ge Mg Mg Ge Mg Mg Ge Mg Mg Ge Mg Mg Ge Mg Mg Ge Mg Mg Ge Mg Mg Ge Mg Mg Ge Mg Mg Ge Mg Mg Ge Mg Mg Ge Mg Ru B B Ru B B Ru B B Ru B B Ru B B Ru B B Ru B B Ru B B Ru B B Ru B B Ru B B Ru B B Ru B B Ru B B Ru B B Ru B B", "substrate_atoms": 42, "positions_from_the_learned_potential_A": [[4.48, 2.59, 7.46], [4.48, 7.77, 8.17], [2.24, 1.3, 9.16], [0.0, 7.77, 10.96], [2.24, 1.29, 11.9], [4.48, 2.59, 12.8], [2.24, 1.29, 14.63], [0.0, 2.59, 15.55], [0.0, 0.0, 16.46], [0.0, 2.59, 18.3], [0.0, 0.0, 19.21], [2.24, 1.29, 20.13], [0.0, 0.0, 21.96], [2.24, 1.29, 22.87], [0.0, 2.59, 23.79], [2.24, 1.29, 25.62], [0.02, 2.57, 26.54], [4.46, 7.76, 27.52], [0.03, 2.62, 29.21], [4.29, 7.62, 30.42], [1.97, 1.23, 30.65], [2.24, 6.47, 7.46], [2.24, 3.88, 8.17], [0.0, 5.18, 9.16], [2.24, 3.88, 10.96], [0.0, 5.18, 11.9], [2.24, 6.47, 12.8], [0.0, 5.18, 14.63], [2.24, 6.47, 15.55], [2.24, 3.88, 16.46], [2.24, 6.47, 18.3], [2.24, 3.88, 19.21], [0.0, 5.18, 20.13], [2.24, 3.88, 21.96], [0.0, 5.18, 22.87], [2.24, 6.47, 23.79], [0.0, 5.18, 25.62], [2.22, 6.49, 26.55], [2.27, 3.89, 27.39], [2.28, 6.33, 29.24], [2.44, 3.8, 30.17], [0.51, 5.03, 31.19], [0.87, 5.7, 42.83], [0.01, 7.59, 42.94], [1.73, 7.6, 42.93], [3.12, 0.66, 41.59], [4.01, 6.53, 41.54], [2.22, 6.54, 41.54], [0.87, 5.68, 40.01], [4.44, 7.58, 40.06], [1.78, 7.58, 40.06], [3.12, 0.67, 38.57], [4.02, 6.54, 38.58], [2.21, 6.54, 38.58], [0.87, 5.7, 37.11], [4.45, 7.59, 37.1], [1.78, 7.59, 37.1], [3.12, 0.69, 35.67], [4.03, 6.56, 35.61], [2.2, 6.56, 35.62], [0.87, 5.72, 34.07], [4.47, 7.6, 34.14], [1.79, 7.62, 34.14], [3.18, 0.72, 32.78], [4.01, 6.61, 32.59], [2.27, 6.58, 32.78], [0.87, 1.81, 42.83], [0.01, 3.71, 42.94], [1.73, 3.71, 42.93], [3.12, 4.54, 41.59], [4.01, 2.65, 41.54], [2.22, 2.65, 41.54], [0.87, 1.79, 40.01], [4.44, 3.69, 40.06], [1.78, 3.69, 40.06], [3.12, 4.55, 38.57], [4.02, 2.66, 38.58], [2.21, 2.66, 38.58], [0.87, 1.81, 37.11], [4.45, 3.7, 37.1], [1.78, 3.7, 37.1], [3.11, 4.57, 35.65], [4.03, 2.68, 35.62], [2.2, 2.68, 35.62], [0.88, 1.84, 34.07], [4.44, 3.74, 34.14], [1.77, 3.72, 34.15], [3.04, 4.58, 32.72], [3.97, 2.69, 32.78], [2.22, 2.68, 32.65]], "relaxed_positions_A": [[4.48, 2.59, 7.46], [4.48, 7.77, 8.17], [2.24, 1.3, 9.16], [0.0, 7.77, 10.96], [2.24, 1.29, 11.9], [4.48, 2.59, 12.8], [2.24, 1.29, 14.63], [0.0, 2.59, 15.55], [0.0, 0.0, 16.46], [0.0, 2.59, 18.3], [0.0, 0.0, 19.21], [2.24, 1.29, 20.13], [0.0, 0.0, 21.96], [2.24, 1.29, 22.87], [0.0, 2.59, 23.79], [2.24, 1.29, 25.62], [0.03, 2.57, 26.54], [4.44, 7.75, 27.54], [0.06, 2.64, 29.23], [4.31, 7.61, 30.43], [2.0, 1.22, 30.67], [2.24, 6.47, 7.46], [2.24, 3.88, 8.17], [0.0, 5.18, 9.16], [2.24, 3.88, 10.96], [0.0, 5.18, 11.9], [2.24, 6.47, 12.8], [0.0, 5.18, 14.63], [2.24, 6.47, 15.55], [2.24, 3.88, 16.46], [2.24, 6.47, 18.3], [2.24, 3.88, 19.21], [0.0, 5.18, 20.13], [2.24, 3.88, 21.96], [0.0, 5.18, 22.87], [2.24, 6.47, 23.79], [0.0, 5.18, 25.62], [2.22, 6.49, 26.54], [2.29, 3.9, 27.41], [2.26, 6.35, 29.27], [2.48, 3.82, 30.16], [0.58, 4.98, 31.3], [0.86, 5.73, 42.86], [-0.0, 7.62, 42.96], [1.71, 7.62, 42.96], [3.1, 0.69, 41.61], [4.0, 6.56, 41.57], [2.21, 6.56, 41.57], [0.86, 5.7, 40.04], [4.43, 7.6, 40.08], [1.77, 7.6, 40.08], [3.1, 0.7, 38.59], [4.01, 6.57, 38.61], [2.19, 6.57, 38.61], [0.86, 5.71, 37.11], [4.43, 7.61, 37.13], [1.77, 7.61, 37.13], [3.11, 0.71, 35.69], [4.02, 6.57, 35.65], [2.18, 6.57, 35.64], [0.85, 5.73, 34.11], [4.45, 7.61, 34.18], [1.78, 7.63, 34.17], [3.15, 0.72, 32.84], [3.99, 6.6, 32.62], [2.23, 6.6, 32.76], [0.86, 1.84, 42.86], [-0.0, 3.74, 42.96], [1.71, 3.74, 42.96], [3.1, 4.57, 41.61], [4.0, 2.68, 41.57], [2.21, 2.68, 41.57], [0.86, 1.82, 40.04], [4.43, 3.72, 40.08], [1.77, 3.72, 40.08], [3.1, 4.58, 38.59], [4.01, 2.69, 38.61], [2.19, 2.69, 38.61], [0.86, 1.82, 37.11], [4.43, 3.72, 37.13], [1.78, 3.72, 37.13], [3.1, 4.6, 35.67], [4.02, 2.69, 35.64], [2.19, 2.69, 35.65], [0.86, 1.85, 34.1], [4.42, 3.76, 34.17], [1.76, 3.74, 34.18], [3.04, 4.59, 32.75], [3.98, 2.71, 32.77], [2.21, 2.68, 32.71]], "largest_force_eV_per_A": 0.045}, "notes_on_the_results": {"warnings": ["The Fermi level has reached r²SCAN's own conduction band, whose carriers hold it back, so the barriers are less sure. The edges are read just behind the relaxed atoms.", "A negative barrier's size isn't reliable, since the edges were corrected after the charge had settled, and the k-mesh misses the band's extremum. It means that there is little or no barrier, and that the other is about the gap."]}, "run_times": ["structure search with the learned potential PET-MAD and D3 (90 atoms): 189 s on 16 vCPUs (AMD EPYC).", "r²SCAN+rVV10 potentials and edges of a bulk crystal in our DFT code (3 atoms): 4 s on 16 vCPUs (AMD EPYC).", "HSE06 band edges of a bulk crystal in our DFT code (3 atoms): 9 s on 16 vCPUs (AMD EPYC).", "r²SCAN+rVV10 relaxation of a slab in our DFT code, 3 runs (42 to 90 atoms): 36 to 214 s each on 16 vCPUs (AMD EPYC, Intel Xeon).", "r²SCAN+rVV10 single point of a slab in our DFT code, 3 runs (42 to 90 atoms): 22 to 198 s each on 16 vCPUs (AMD EPYC, Intel Xeon)."]}